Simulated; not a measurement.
{"formula": "LaBS3", "space_group": "Pna2_1", "property": "orbital make-up of the electronic states", "method": {"name": "r²SCAN, with Löwdin's projections of the states", "program": "our DFT code", "known_error": "In our tests on 61 crystals, our DFT code and VASP agreed within 0.05 eV on a centre and 1 point on a share nine times in ten, but another choice of orbitals often changes a share by 10 to 60% of itself, and typically moves a centre by 0.1 eV, or by 0.3 for an early metal's d and 0.7 for a metal's p."}, "notes": ["Our DFT code projects the states on free atoms' orbitals, made orthogonal by Löwdin's method, and our own script averages over energy, so counts and shares are approximate.", "A shell's centre is the mean energy of the middle 80% of its filled states, over all its element's atoms, and its marks are the means around their 10% and 90% points. Its count includes its share of the bonds, so a formally empty shell has one too.", "Energies are from the valence-band top, and states are counted down to −12 eV, or −17 for La 5d, B 2p and S 3p. A shell may have gaps between its marks, so its centre is a mean and needn't be a level. Weight in a distant band can pull a mark far out, and the centre too.", "The shares of the highest filled and the lowest empty state are means over any states that are degenerate with them. Those within 0.3 eV can differ, since a flatter band nearby can outweigh that state.", "The rest of the states lies in shells that aren't named, such as most elements' outer s, or in no orbital, as between the atoms. Most metals' empty p shells aren't projected on, so their neighbours' counts and shares take in part of that weight.", "The d shell of La is wide enough to take in part of the neighbours' states, so its weight in the filled states can be too high.", "The f shell of La is empty in the free atom, so its count is mixed in from other states, and its weight in the filled states depends much on the projection.", "r²SCAN puts the empty f levels of La too low, so their share of the lowest empty states can be too high.", "The remaining notes are on the crystal's structure and ground state.", "The gap in r²SCAN is typically 20 to 30% too narrow, by our tests."], "structure": {"cell": {"a": 7.805, "b": 6.04, "c": 9.033}, "sites": [["La", "4a", 0.1138, 0.0738, 0], ["B", "4a", 0.1479, 0.5939, 0.1719], ["S", "4a", 0.0052, 0.5896, 0.0149], ["S", "4a", 0.1719, 0.8347, 0.2917], ["S", "4a", 0.2034, 0.8659, 0.7037]], "relaxed_in": "r²SCAN", "starting_structure": "a guess, made by putting other elements into another crystal's structure, and relaxing or resizing it with learned potentials"}, "values": {"filled_shells": {"La 5d": {"electrons_per_atom": 1.6, "centre_eV": null, "lower_mark_eV": null, "upper_mark_eV": -0.7}, "La 4f": {"electrons_per_atom": 0.2, "centre_eV": -1.37, "lower_mark_eV": -4.1, "upper_mark_eV": -0.3}, "B 2p": {"electrons_per_atom": 2.3, "centre_eV": null, "lower_mark_eV": null, "upper_mark_eV": -2.1}, "S 3p": {"electrons_per_atom": 4.5, "centre_eV": -2.15, "lower_mark_eV": -5.0, "upper_mark_eV": -0.4}}, "shares_within_0.3_eV_of_the_valence_band_top_percent": {"S 3p": 89, "La 5d": 4, "La 4f": 2, "B 2p": 1, "the rest": 3}, "shares_within_0.3_eV_of_the_conduction_band_bottom_percent": {"La 4f": 32, "B 2p": 26, "La 5d": 24, "S 3p": 10, "the rest": 8}, "shares_of_the_highest_filled_state_percent": {"S 3p": 89, "La 5d": 7, "B 2p": 2, "La 4f": 1, "the rest": 2}, "shares_of_the_lowest_empty_state_percent": {"B 2p": 30, "La 5d": 28, "La 4f": 24, "S 3p": 10, "the rest": 8}}, "ground_state": {"method": "r²SCAN", "program": "our DFT code", "energy_above_hull_meV_per_atom": 0, "magnetic_order": "none"}, "notes_on_the_results": {"notes": ["Part of La 5d lies far down, among the s bands, which pull its lower mark down to −11.4 eV, and can pull its centre too, which comes out at −3.20 eV, so neither is given as a value.", "Part of B 2p lies far down, among the s bands, which pull its lower mark down to −12.1 eV, and can pull its centre too, which comes out at −6.22 eV, so neither is given as a value."]}, "run_times": {"this_property": ["Our DFT code, r²SCAN single point with density of states (20 atoms, 48 k-points, 378-point k-mesh for the density of states): 54 s on 16 vCPUs (AMD EPYC)."]}}